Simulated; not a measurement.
{"series": "Adsorption of pyridine on GaN(10-10)", "what_changes": "how the surface is ended", "about": "These values are gathered from the members' own records, and the series may have further members that aren't given here. A pair of members is compared in the methods that have both. The methods disagree on it if two put it in opposite orders, each by more than any stated margin, and it's otherwise too close to tell if one is within that margin. Signs are counted likewise. A percentage is null where the mean size is within the margin. Agreement between methods doesn't show that they're right.", "quantities": [{"quantity": "adsorption energy, in eV", "methods_and_checks": ["Plane-wave PAW DFT, with one adsorbate in a periodic slab's cell. A learned potential proposed the poses, r²SCAN+rVV10 relaxed the best, and the other functionals took its lowest structure, which they relaxed again on metals and left as it was elsewhere, so another form may be lower in them. Each value is for the lowest structure found in which the adsorbate stays whole, counted from the clean slab and the free adsorbate, and is negative for binding. A member that reacted in every start, or in effect in its lowest structure, is missing. Reactions weren't searched for and no barrier was calculated, so a member with no remark on a lower product may be only metastable too. Members can also differ in their cell, as each one's coverage shows, and unlike surfaces in their slab's thickness and in how fully they're ended."], "members": [{"member": "bare GaN(10-10)", "note": "1.0 per nm²; N bonded to the surface's Ga at 2.07 Å; its class is unchecked against measurements", "r²SCAN+rVV10": -1.69, "rev-vdW-DF2": -1.53, "RPBE-D3": -1.44, "HSE06-D3": -1.76, "ωB97M-V": -1.71}, {"member": "GaN(10-10), with one F on each top Ga and one H on each top N", "note": "1.0 per nm²; hydrogen-bonded; its class is unchecked against measurements", "r²SCAN+rVV10": -0.76, "rev-vdW-DF2": -0.68, "RPBE-D3": -0.69, "HSE06-D3": -0.8, "ωB97M-V": -0.73}, {"member": "GaN(10-10), with one NH₂ on each top Ga and one H on each top N", "note": "1.0 per nm²; hydrogen-bonded; its class is unchecked against measurements", "r²SCAN+rVV10": -0.5, "rev-vdW-DF2": -0.43, "RPBE-D3": -0.5, "HSE06-D3": -0.55, "ωB97M-V": -0.53}, {"member": "GaN(10-10), with one OH on each top Ga and one H on each top N", "note": "1.0 per nm²; hydrogen-bonded; its class is unchecked against measurements", "r²SCAN+rVV10": -0.66, "rev-vdW-DF2": -0.61, "RPBE-D3": -0.61, "HSE06-D3": -0.69, "ωB97M-V": -0.64}], "agreement": {"margin": 0.05, "all methods": {"on_each_member's_sign": {"agree": 4, "disagree": 0}, "on_each_pair's_order": {"agree": 6, "disagree": 0}}, "rev-vdW-DF2 against r²SCAN+rVV10": {"on_each_member's_sign": {"agree": 4, "disagree": 0}, "on_each_pair's_order": {"agree": 6, "disagree": 0}, "mean_difference": 0.09, "mean_absolute_difference_as_percent_of_the_mean_size": 10.0, "mean_absolute_difference_in_changes_between_members_as_percent_of_their_mean_size": 9.3}, "RPBE-D3 against r²SCAN+rVV10": {"on_each_member's_sign": {"agree": 4, "disagree": 0}, "on_each_pair's_order": {"agree": 6, "disagree": 0}, "mean_difference": 0.0925, "mean_absolute_difference_as_percent_of_the_mean_size": 10.2, "mean_absolute_difference_in_changes_between_members_as_percent_of_their_mean_size": 21.0}, "HSE06-D3 against r²SCAN+rVV10": {"on_each_member's_sign": {"agree": 4, "disagree": 0}, "on_each_pair's_order": {"agree": 6, "disagree": 0}, "mean_difference": -0.0475, "mean_absolute_difference_as_percent_of_the_mean_size": 5.3, "mean_absolute_difference_in_changes_between_members_as_percent_of_their_mean_size": 3.5}, "ωB97M-V against r²SCAN+rVV10": {"on_each_member's_sign": {"agree": 4, "disagree": 0}, "on_each_pair's_order": {"agree": 6, "disagree": 0}, "mean_difference": 0.0, "mean_absolute_difference_as_percent_of_the_mean_size": 2.8, "mean_absolute_difference_in_changes_between_members_as_percent_of_their_mean_size": 6.0}}}]}